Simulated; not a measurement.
{"formula": "La3MnInS7", "space_group": "P6_3", "property": "orbital make-up of the electronic states", "method": {"name": "r²SCAN, with Löwdin's projections of the states", "program": "our DFT code", "known_error": "In our tests on 61 crystals, our DFT code and VASP agreed within 0.05 eV on a centre and 1 point on a share nine times in ten, but another choice of orbitals often changes a share by 10 to 60% of itself, and typically moves a centre by 0.1 eV, or by 0.3 for an early metal's d and 0.7 for a metal's p."}, "notes": ["Our DFT code projects the states on free atoms' orbitals, made orthogonal by Löwdin's method, and our own script averages over energy, so counts and shares are approximate.", "A shell's centre is the mean energy of the middle 80% of its filled states, over all its element's atoms, and its marks are the means around their 10% and 90% points. Its count includes its share of the bonds, so a formally empty shell has one too.", "Energies are from the valence-band top, and states are counted down to −12 eV, or −17 for La 5d, In 5s, In 5p and S 3p. A shell may have gaps between its marks, so its centre is a mean and needn't be a level. Weight in a distant band can pull a mark far out, and the centre too.", "The shares of the highest filled and the lowest empty state are means over any states that are degenerate with them. Those within 0.3 eV can differ, since a flatter band nearby can outweigh that state.", "The rest of the states lies in shells that aren't named, such as most elements' outer s, or in no orbital, as between the atoms. Most metals' empty p shells aren't projected on, so their neighbours' counts and shares take in part of that weight.", "The d shell of La is wide enough to take in part of the neighbours' states, so its weight in the filled states can be too high.", "The f shell of La is empty in the free atom, so its count is mixed in from other states, and its weight in the filled states depends much on the projection.", "r²SCAN puts the empty f levels of La too low, so their share of the lowest empty states can be too high.", "These states are calculated without spin–orbit coupling, which would split In 5p.", "The remaining notes are on the crystal's structure and ground state.", "r²SCAN can choose the wrong magnetic order, or give one to a crystal that really has none."], "caution": "The crystal's structure or ground state is in some doubt; see the notes after the results.", "values": {"filled_shells": {"La 5d": {"electrons_per_atom": 1.7, "centre_eV": null, "lower_mark_eV": null, "upper_mark_eV": -1.4}, "La 4f": {"electrons_per_atom": 0.2, "centre_eV": -1.8, "lower_mark_eV": -3.8, "upper_mark_eV": -0.6}, "Mn 3d": {"electrons_per_atom": 5.3, "centre_eV": -2.62, "lower_mark_eV": -3.9, "upper_mark_eV": -0.6}, "In 5s": {"electrons_per_atom": 0.9, "centre_eV": -6.74, "lower_mark_eV": -12.5, "upper_mark_eV": -4.0}, "In 5p": {"electrons_per_atom": 1.6, "centre_eV": null, "lower_mark_eV": null, "upper_mark_eV": -1.8}, "S 3p": {"electrons_per_atom": 4.8, "centre_eV": -2.37, "lower_mark_eV": -4.2, "upper_mark_eV": -1.0}}, "shares_within_0.3_eV_of_the_valence_band_top_percent": {"S 3p": 58, "Mn 3d": 31, "La 5d": 5, "La 4f": 2, "the rest": 3}, "shares_within_0.3_eV_of_the_conduction_band_bottom_percent": {"Mn 3d": 40, "La 5d": 30, "La 4f": 17, "S 3p": 5, "In 5s": 1, "the rest": 7}, "shares_of_the_highest_filled_state_percent": {"S 3p": 62, "Mn 3d": 28, "La 4f": 3, "La 5d": 3, "the rest": 3}, "shares_of_the_lowest_empty_state_percent": {"Mn 3d": 39, "La 5d": 35, "La 4f": 13, "S 3p": 4, "In 5s": 1, "the rest": 7}}, "structure": {"cell": {"a": 10.237, "c": 6.33}, "sites": [["La", "6c", 0.1473, 0.375, 0], ["Mn", "2a", 0, 0, 0.3006], ["In", "2b", "1/3", "2/3", 0.4268], ["S", "2b", "1/3", "2/3", 0.8064], ["S", "6c", 0.0846, 0.5711, 0.2591], ["S", "6c", 0.095, 0.2321, 0.5672]], "relaxed_in": "r²SCAN", "starting_structure": "a guess, made by putting other elements into another crystal's structure, and relaxing or resizing it with learned potentials"}, "ground_state": {"method": "r²SCAN", "program": "our DFT code", "energy_above_hull_meV_per_atom": 0, "magnetic_order": "antiferromagnetic"}, "notes_on_the_results": {"notes": ["Part of La 5d lies far down, among the s bands, which pull its lower mark down to −12.0 eV, and can pull its centre too, which comes out at −3.79 eV, so neither is given as a value.", "Part of In 5p lies far down, among the s bands, which pull its lower mark down to −13.2 eV, and can pull its centre too, which comes out at −6.00 eV, so neither is given as a value.", "The remaining notes are on the crystal's structure and ground state.", "Without a U, the gap in r²SCAN of a compound with moments on an open d shell can be several times too narrow."]}, "run_times": {"this_property": ["Our DFT code, r²SCAN single point with density of states (24 atoms, 36 k-points, 441-point k-mesh for the density of states, spin-polarised): 3.5 min on 16 vCPUs (AMD EPYC)."]}}